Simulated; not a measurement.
{"series": "Adsorption of trimethylsilyl compounds, Me3SiX, on β-Si₃N₄(0001) with 6.0 NH₂ and 6.0 NH per nm², beyond DFT", "what_changes": "the group X", "about": "These values are gathered from the members' own records, and the series may have further members that aren't given here. A pair of members is compared in the methods that have both. The methods disagree on it if two put it in opposite orders, each by more than any stated margin, and it's otherwise too close to tell if one is within that margin. Signs are counted likewise. A percentage is null where the mean size is within the margin. Agreement between methods doesn't show that they're right.", "quantities": [{"quantity": "adsorption energy, in eV", "methods_and_checks": ["Plane-wave PAW DFT, with one adsorbate in a periodic slab's cell. A learned potential proposed the poses, r²SCAN+rVV10 relaxed the best, and the other functionals took its lowest structure, which they relaxed again on metals and left as it was elsewhere, so another form may be lower in them. Each value is for the lowest structure found in which the adsorbate stays whole, counted from the clean slab and the free adsorbate, and is negative for binding. A member that reacted in every start, or in effect in its lowest structure, is missing. Reactions weren't searched for and no barrier was calculated, so a member with no remark on a lower product may be only metastable too. Members can also differ in their cell, as each one's coverage shows, and unlike surfaces in their slab's thickness and in how fully they're ended. The methods beyond DFT are single points on r²SCAN+rVV10's structures. The RPA takes the whole slab and PBEsol's orbitals, and rSE adds renormalised single excitations. A CCSD(T)-corrected value is RPA+rSE's on the slab, or failing that r²SCAN+rVV10's, plus CCSD(T)'s difference from it on a capped cluster."], "members": [{"member": "SiMe3Cl", "note": "0.7 per nm²; no bond to the surface; in r²SCAN+rVV10 its class is unchecked against measurements; in CCSD(T) its class is unchecked against measurements", "CCSD(T)-corrected": -0.38, "RPA+rSE": -0.4, "RPA": -0.31, "r²SCAN+rVV10": -0.44, "rev-vdW-DF2": -0.4, "RPBE-D3": -0.47, "HSE06-D3": -0.52, "ωB97M-V": -0.47}, {"member": "SiMe3(OMe)", "note": "0.7 per nm²; hydrogen-bonded; in r²SCAN+rVV10 its class is unchecked against measurements; in CCSD(T) its class is unchecked against measurements", "CCSD(T)-corrected": -0.42, "RPA+rSE": -0.45, "RPA": -0.33, "r²SCAN+rVV10": -0.49, "rev-vdW-DF2": -0.43, "RPBE-D3": -0.51, "HSE06-D3": -0.54, "ωB97M-V": -0.52}, {"member": "SiMe3(NMe2)", "note": "0.7 per nm²; hydrogen-bonded; in r²SCAN+rVV10 its class is unchecked against measurements; in CCSD(T) its class is unchecked against measurements", "CCSD(T)-corrected": -0.46, "RPA+rSE": -0.49, "RPA": -0.36, "r²SCAN+rVV10": -0.54, "rev-vdW-DF2": -0.5, "RPBE-D3": -0.57, "HSE06-D3": -0.62, "ωB97M-V": -0.57}], "agreement": {"margin": 0.05, "all methods": {"on_each_member's_sign": {"agree": 3, "disagree": 0}, "on_each_pair's_order": {"agree": 0, "disagree": 0, "too_close_to_tell": 3}}, "RPA+rSE against CCSD(T)-corrected": {"on_each_member's_sign": {"agree": 3, "disagree": 0}, "on_each_pair's_order": {"agree": 1, "disagree": 0, "too_close_to_tell": 2}, "mean_difference": -0.0267, "mean_absolute_difference_as_percent_of_the_mean_size": 6.3, "mean_absolute_difference_in_changes_between_members_as_percent_of_their_mean_size": 12.5}, "RPA against CCSD(T)-corrected": {"on_each_member's_sign": {"agree": 3, "disagree": 0}, "on_each_pair's_order": {"agree": 0, "disagree": 0, "too_close_to_tell": 3}, "mean_difference": 0.0867, "mean_absolute_difference_as_percent_of_the_mean_size": 20.6, "mean_absolute_difference_in_changes_between_members_as_percent_of_their_mean_size": 37.5}, "r²SCAN+rVV10 against CCSD(T)-corrected": {"on_each_member's_sign": {"agree": 3, "disagree": 0}, "on_each_pair's_order": {"agree": 1, "disagree": 0, "too_close_to_tell": 2}, "mean_difference": -0.07, "mean_absolute_difference_as_percent_of_the_mean_size": 16.7, "mean_absolute_difference_in_changes_between_members_as_percent_of_their_mean_size": 25.0}, "rev-vdW-DF2 against CCSD(T)-corrected": {"on_each_member's_sign": {"agree": 3, "disagree": 0}, "on_each_pair's_order": {"agree": 1, "disagree": 0, "too_close_to_tell": 2}, "mean_difference": -0.0233, "mean_absolute_difference_as_percent_of_the_mean_size": 5.6, "mean_absolute_difference_in_changes_between_members_as_percent_of_their_mean_size": 37.5}, "RPBE-D3 against CCSD(T)-corrected": {"on_each_member's_sign": {"agree": 3, "disagree": 0}, "on_each_pair's_order": {"agree": 1, "disagree": 0, "too_close_to_tell": 2}, "mean_difference": -0.0967, "mean_absolute_difference_as_percent_of_the_mean_size": 23.0, "mean_absolute_difference_in_changes_between_members_as_percent_of_their_mean_size": 25.0}, "HSE06-D3 against CCSD(T)-corrected": {"on_each_member's_sign": {"agree": 3, "disagree": 0}, "on_each_pair's_order": {"agree": 1, "disagree": 0, "too_close_to_tell": 2}, "mean_difference": -0.14, "mean_absolute_difference_as_percent_of_the_mean_size": 33.3, "mean_absolute_difference_in_changes_between_members_as_percent_of_their_mean_size": 50.0}, "ωB97M-V against CCSD(T)-corrected": {"on_each_member's_sign": {"agree": 3, "disagree": 0}, "on_each_pair's_order": {"agree": 1, "disagree": 0, "too_close_to_tell": 2}, "mean_difference": -0.1, "mean_absolute_difference_as_percent_of_the_mean_size": 23.8, "mean_absolute_difference_in_changes_between_members_as_percent_of_their_mean_size": 25.0}}}]}